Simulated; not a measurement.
{"title": "Diffusion of Br through Al, as an interstitial", "series": ["Br in elemental metals, between the sites", "Light impurities in Al, between the sites"], "method": "Plane-wave PAW DFT in VASP 6.6.1, in a neutral periodic cell of the ideal crystal, of fixed size, with no spin–orbit coupling. The supercells have no spin, though PBEsol tested the guest's main structures for a moment. The learned potentials PET-MAD-S 1.6 and PET-OMat-S 1.0 proposed structures and shaped the optimiser's steps, and give none of the values. r²SCAN relaxed them with quicker settings: a coarse 2×2×2 k-mesh, a smearing of 0.2 eV, a cutoff of 400 eV, and softer PAW datasets, some with fewer semicore shells. Those also gave the guest's force constants, by central differences with the host held still. Its final energies are single points at 500 eV, with the recommended or harder datasets, on a 5×5×5 mesh in the coarse mesh's density (Harris's energy), extrapolated from a smearing of 0.1 eV to none. For those each structure was given any symmetry that it had within 0.1 Å, and stretched to those datasets' lattice, which was relaxed at 800 eV. r²SCAN+rVV10, PBEsol and RPBE gave single points at those structures on the coarse mesh, stretched to each one's own lattice (for r²SCAN+rVV10 only to first order, by the pressure), and take r²SCAN's correction for the mesh and its force constants. Each relaxed its own gases and elements.", "search": "Between them the potentials found 10 forms and tried 82 paths. r²SCAN's runs on those that could matter numbered 19 for single points, 1 for relaxations and 8 for searches for saddles. Each new saddle that converged was followed down to its ends. Twenty random cases were searched again, harder and from another seed but with the same potentials. They gave no path that was over 0.02 eV (1%) lower. The guest may push out a host atom that stays near, but the crystal has no other defect. In a real film, grain boundaries are often much faster than the lattice.", "definitions": "A migration barrier is the highest saddle of the lowest path found on which the guest can travel without end in those directions, over its lowest form. Directions are on the conventional cell's three axes. The diffusivity is a lone interstitial's, from harmonic transition-state theory for each hop found, summed over the crystal's network of them. It counts only the guest's own vibrations, and leaves out the host's, tunnelling, recrossing, expansion, melting and changes of phase. The theory fails where a barrier is under a few kT, and an error of 0.1 eV is 0.75 decades at 400 °C. The activation energy and D₀ are those of the tangent to ln D against 1/kT. The permeability is the interstitials' steady flux times a film's thickness, with 1 bar of each named gas on one side and no guest on the other. It assumes a dilute solution, surfaces in equilibrium with the gases, and that no compound of the guest forms, so under a reactive gas it's only a coefficient, to be scaled down to the guest's real activity. A relaxation volume is the defect's swelling of the crystal at a fixed shape: the rise in the cell's pressure times its volume, over the bulk modulus for an even scaling of the perfect crystal. A free crystal's can differ much where the crystal is anisotropic or its atoms shift under pressure, and a small one even in sign. The strain energy is roughly what the even swelling would release, and hasn't been taken off.", "known_errors": "We found no sound measurement for this sort of guest and host, so these values are unchecked. In tests, a still finer mesh moved barriers by up to 0.04 eV (3%) in eight cases, harder datasets at 600 eV by up to 0.01 eV (1%) in six, and a self-consistent density by as much in five. The fine mesh's own correction can be 0.2 eV (about 10%), so the path that the coarse one chose may not be quite the lowest. The cell's size wasn't tested. Relaxation volumes come from the coarse mesh, and were up to 12% off for five interstitials, and probably about 20% for copper's vacancy, though one doubtful test gave 50%. A hop that seemed to lie well under the highest had only one single point, which can miss its top.", "doubts": ["Some of these results are doubtful; see the notes after them."], "host": {"name": "Al", "structure": "face-centred cubic", "space_group": "Fm-3m (225)", "r²SCAN lattice constants, Å": [3.986, 3.986, 3.986], "r²SCAN bulk modulus, under a uniform stretch with no relaxation, GPa": 94, "supercell": "108 sites, about 12 Å or more from their images"}, "traps": "In r²SCAN, a vacancy binds this guest by 3.44 eV. With vacancies in equilibrium, r²SCAN has only about 10^-21 of the guests as interstitials at 400 °C. So a measured diffusivity would be that much lower, unless the guest moves faster with vacancies, which wasn't calculated. Such traps lower the effective diffusivity, but not the steady permeation by interstitials.", "values": {"migration barrier in all three dimensions, eV": {"static": {"r²SCAN": 0.37, "r²SCAN+rVV10": 0.37, "PBEsol": 0.32, "RPBE": 0.29}, "with zero-point energies": {"r²SCAN": 0.35, "r²SCAN+rVV10": 0.35, "PBEsol": 0.3, "RPBE": 0.28}}, "agreement": "r²SCAN, r²SCAN+rVV10, PBEsol and RPBE put the lowest static barrier from 0.29 to 0.37 eV, a spread of 22% of r²SCAN's value.", "diffusivity": {"log₁₀ D, with D in m²/s": {"100 °C": {"r²SCAN": -11.2, "r²SCAN+rVV10": -11.2, "PBEsol": -10.5, "RPBE": -10.2}, "400 °C": {"r²SCAN": -9.0, "r²SCAN+rVV10": -9.0, "PBEsol": -8.6, "RPBE": -8.4}, "800 °C": {"r²SCAN": -7.9, "r²SCAN+rVV10": -8.0, "PBEsol": -7.7, "RPBE": -7.6}}, "activation energy at 400 °C, eV": {"r²SCAN": 0.36, "r²SCAN+rVV10": 0.37, "PBEsol": 0.31, "RPBE": 0.29}, "log₁₀ D₀ at 400 °C, with D₀ in m²/s": {"r²SCAN": -6.2, "r²SCAN+rVV10": -6.2, "PBEsol": -6.2, "RPBE": -6.2}}, "log₁₀ of the permeability, in atoms m⁻¹ s⁻¹": {"under Br₂": {"100 °C": {"r²SCAN": -53.3, "r²SCAN+rVV10": -51.0, "PBEsol": -39.5, "RPBE": -47.0}, "400 °C": {"r²SCAN": -21.5, "r²SCAN+rVV10": -20.2, "PBEsol": -13.9, "RPBE": -18.0}, "800 °C": {"r²SCAN": -6.7, "r²SCAN+rVV10": -5.9, "PBEsol": -1.9, "RPBE": -4.5}}, "under HBr and H₂": {"100 °C": {"r²SCAN": -61.0, "r²SCAN+rVV10": -58.6, "PBEsol": -47.1, "RPBE": -53.9}, "400 °C": {"r²SCAN": -26.0, "r²SCAN+rVV10": -24.6, "PBEsol": -18.3, "RPBE": -22.0}, "800 °C": {"r²SCAN": -9.6, "r²SCAN+rVV10": -8.8, "PBEsol": -4.8, "RPBE": -7.2}}}}, "the lowest form, in r²SCAN": {"form": "The guest lies 1.72 Å from the nearest site, which is one of Al.", "guest's nearest atoms' distances, Å": {"Al": [2.33, 2.33, 2.33, 2.33]}, "guest's Bader charge, e": -1.4, "guest's Bader volume, Å³": 22.0, "quanta of the guest's vibrations, meV": [24, 24, 24], "relaxation volume, Å³": 39.2, "strain energy of the fixed cell, eV": 0.26, "atoms around the guest (x y z from it, Å)": "Al -1.35 -1.35 1.35; Al 1.35 -1.35 -1.35; Al -1.35 1.35 -1.35; Al 1.35 1.35 1.35; Al -0.99 -3.02 -0.99; Al 0.99 -3.02 0.99; Al -3.02 -0.99 -0.99; Al -0.99 -0.99 -3.02; Al 0.99 -0.99 3.02; Al 3.02 -0.99 0.99; Al -3.02 0.99 0.99; Al -0.99 0.99 3.02; Al 0.99 0.99 -3.02; Al 3.02 0.99 -0.99; Al -0.99 3.02 0.99; Al 0.99 3.02 -0.99"}, "the highest saddle for travel in all three dimensions, in r²SCAN": {"on a hop in which": "the guest moves 1.99 Å", "form": "The guest lies 1.36 Å from the nearest site, which is one of Al. Sites with no atom of their own within 0.7 Å: Al (1.4 Å from the guest), Al (1.6 Å from the guest). An atom of Al (2.3 Å from the guest) lies off the sites, or shares one. An atom of Al (2.3 Å from the guest) lies off the sites, or shares one.", "guest's nearest atoms' distances, Å": {"Al": [2.33, 2.35, 2.56, 2.56, 2.9, 2.9, 2.91, 2.98]}, "guest's Bader charge, e": -1.42, "guest's Bader volume, Å³": 23.2, "quanta of the guest's vibrations across the path, meV": [18, 26], "relaxation volume, Å³": 40.0, "strain energy of the fixed cell, eV": 0.27, "atoms around the guest (x y z from it, Å)": "Al 2.18 0.00 -0.83; Al -1.03 0.00 2.11; Al -0.93 -2.26 -0.76; Al -0.93 2.26 -0.76; Al 1.32 -2.13 1.47; Al 1.32 2.13 1.47; Al -0.84 0.00 -2.79; Al -2.91 0.00 -0.66"}, "path": {"about": "These hops can be repeated without end, with any steps between forms that differ by under 0.35 Å, which are taken to have no barrier and aren't listed. Energies here are r²SCAN's with the quicker settings, which can be 0.1 eV or more off, over form A, which is the lowest. A form with no energy wasn't fully relaxed in DFT, and its shape may be a learned potential's.", "forms": {"A": {"energy, eV": 0.0, "form": "The guest lies 1.72 Å from the nearest site, which is one of Al.", "guest's nearest atoms' distances, Å": {"Al": [2.33, 2.33, 2.33, 2.33]}}}, "hops": [{"from": "A", "to": "A", "in which": "the guest moves 1.99 Å", "top, eV": 0.26}]}, "notes_on_the_results": {"doubts": ["The fixed cell holds 0.26 eV of strain with the lowest interstitial, and in a larger one its energy would probably be lower by half of that or more.", "The fixed cell holds 0.27 eV of strain with the highest saddle, and in a larger one its energy would probably be lower by half of that or more.", "With the quicker settings, which chose the path, r²SCAN's barrier was 0.26 eV."]}, "run_times": ["a perfect crystal, relaxed in r²SCAN in VASP, 3 runs (1 atoms): 31 to 73 s each on 32 vCPUs (AMD EPYC, Intel Xeon).", "a perfect crystal, relaxed in PBEsol in VASP, 2 runs (1 atoms): 27 to 30 s each on 32 vCPUs (AMD EPYC).", "a perfect crystal, relaxed in RPBE in VASP, 2 runs (1 atoms): 27 s each on 32 vCPUs (AMD EPYC).", "a perfect crystal, relaxed in r²SCAN+rVV10 in VASP, 2 runs (1 atoms): 52 to 121 s each on 32 vCPUs (AMD EPYC, Intel Xeon).", "a reference gas, relaxed in r²SCAN in VASP, with its vibrations, 3 runs (2 atoms): 171 to 225 s each on 16 vCPUs (AMD EPYC).", "a reference gas, relaxed in PBEsol in VASP, with its vibrations, 3 runs (2 atoms): 78 to 195 s each on 16 vCPUs (AMD EPYC).", "a reference gas, relaxed in RPBE in VASP, with its vibrations, 3 runs (2 atoms): 80 to 177 s each on 16 vCPUs (AMD EPYC).", "a reference gas, relaxed in r²SCAN+rVV10 in VASP, with its vibrations, 3 runs (2 atoms): 389 to 766 s each on 16 vCPUs (AMD EPYC).", "single points in r²SCAN and r²SCAN+rVV10 in VASP, with Bader charges by critic2, and r²SCAN's levels on the fine mesh, 3 runs (108 to 109 atoms): 731 to 1,172 s each on 32 vCPUs (AMD EPYC).", "a PBEsol single point in VASP, on the coarse mesh, 3 runs (108 to 109 atoms): 194 to 250 s each on 16 vCPUs (AMD EPYC, Intel Xeon).", "a RPBE single point in VASP, on the coarse mesh, 3 runs (108 to 109 atoms): 182 to 246 s each on 16 vCPUs (AMD EPYC, Intel Xeon).", "a search for forms and paths with the learned potential PET-MAD-S 1.6, which only proposes structures (109 atoms): 1,037 s on 8 vCPUs (AMD EPYC).", "a search for forms and paths with the learned potential PET-OMat-S 1.0, which only proposes structures (109 atoms): 235 s on 8 vCPUs (Intel Xeon).", "the choice of the next runs, with any further paths from the learned potential PET-MAD-S 1.6, 11 runs: 2 to 4 s each on 4 vCPUs (AMD EPYC, Intel Xeon).", "a r²SCAN single point in VASP, to screen a proposed structure, 19 runs (109 atoms): 165 to 442 s each on 16 vCPUs (AMD EPYC, Intel Xeon).", "a r²SCAN relaxation in VASP, with the guest's force constants (109 atoms): 783 s on 32 vCPUs (Intel Xeon).", "a r²SCAN search for a saddle in VASP, with the guest's force constants and a descent to its ends, 5 runs (109 atoms): 524 to 2,666 s each on 32 vCPUs (AMD EPYC, Intel Xeon).", "a r²SCAN search for a saddle in VASP, from an elastic band, with the guest's force constants and a descent to its ends, 3 runs (109 atoms): 2,153 to 8,157 s each on 32 vCPUs (AMD EPYC, Intel Xeon).", "PBEsol single points in VASP, with and without spin, 2 runs (109 atoms): 786 to 804 s each on 16 vCPUs (AMD EPYC)."]}